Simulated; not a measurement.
{"series": "Adsorption of SiH2(NEt2)2 on bixbyite In₂O₃(111)", "what_changes": "how the surface is ended", "about": "These values are gathered from the members' own records, and the series may have further members that aren't given here. A pair of members is compared in the methods that have both. The methods disagree on it if two put it in opposite orders, each by more than any stated margin, and it's otherwise too close to tell if one is within that margin. Signs are counted likewise. A percentage is null where the mean size is within the margin. Agreement between methods doesn't show that they're right.", "quantities": [{"quantity": "adsorption energy, in eV", "methods_and_checks": ["Plane-wave PAW DFT, with one adsorbate in a periodic slab's cell. A learned potential proposed the poses, r²SCAN+rVV10 relaxed the best, and the other functionals took its lowest structure, which they relaxed again on metals and left as it was elsewhere, so another form may be lower in them. Each value is for the lowest structure found in which the adsorbate stays whole, counted from the clean slab and the free adsorbate, and is negative for binding. A member that reacted in every start, or in effect in its lowest structure, is missing. Reactions weren't searched for and no barrier was calculated, so a member with no remark on a lower product may be only metastable too. Members can also differ in their cell, as each one's coverage shows, and unlike surfaces in their slab's thickness and in how fully they're ended."], "members": [{"member": "bare bixbyite In₂O₃(111)", "note": "0.6 per nm²; Si bonded to the surface's O at 1.73 Å; the search also met a lower product of a reaction, at -2.67 eV in r²SCAN+rVV10; that product may have a partly filled band, so its energy may depend more than usual on the coverage; its class is unchecked against measurements; its own record has a doubt", "r²SCAN+rVV10": -2.18, "rev-vdW-DF2": -1.59, "RPBE-D3": -1.43, "HSE06-D3": -2.24, "ωB97M-V": -2.27}, {"member": "fluorinated bixbyite In₂O₃(111), with 3.4 bridging F per nm²", "note": "0.6 per nm²; Si bonded to the surface's O at 1.73 Å, with 1 In–F bond of the slab opened; the search also met a lower product of a reaction, at -2.60 eV in r²SCAN+rVV10; that product may have a partly filled band, so its energy may depend more than usual on the coverage; its class is unchecked against measurements; its own record has a doubt", "r²SCAN+rVV10": -1.96, "rev-vdW-DF2": -1.47, "RPBE-D3": -1.28, "HSE06-D3": -2.03, "ωB97M-V": -1.93}, {"member": "hydroxylated bixbyite In₂O₃(111), with 3.4 bridging OH per nm²", "note": "0.6 per nm²; Si bonded to the surface's O at 1.73 Å, with 1 In–O bond of the slab opened; the search also met a lower product of a reaction, at -2.32 eV in r²SCAN+rVV10; that product may have a partly filled band, so its energy may depend more than usual on the coverage; its class is unchecked against measurements; its own record has a doubt", "r²SCAN+rVV10": -1.71, "rev-vdW-DF2": -1.2, "RPBE-D3": -1.05, "HSE06-D3": -1.81, "ωB97M-V": -1.71}], "agreement": {"margin": 0.05, "all methods": {"on_each_member's_sign": {"agree": 3, "disagree": 0}, "on_each_pair's_order": {"agree": 3, "disagree": 0}}, "rev-vdW-DF2 against r²SCAN+rVV10": {"on_each_member's_sign": {"agree": 3, "disagree": 0}, "on_each_pair's_order": {"agree": 3, "disagree": 0}, "mean_difference": 0.53, "mean_absolute_difference_as_percent_of_the_mean_size": 27.2, "mean_absolute_difference_in_changes_between_members_as_percent_of_their_mean_size": 21.3}, "RPBE-D3 against r²SCAN+rVV10": {"on_each_member's_sign": {"agree": 3, "disagree": 0}, "on_each_pair's_order": {"agree": 3, "disagree": 0}, "mean_difference": 0.697, "mean_absolute_difference_as_percent_of_the_mean_size": 35.7, "mean_absolute_difference_in_changes_between_members_as_percent_of_their_mean_size": 19.1}, "HSE06-D3 against r²SCAN+rVV10": {"on_each_member's_sign": {"agree": 3, "disagree": 0}, "on_each_pair's_order": {"agree": 3, "disagree": 0}, "mean_difference": -0.0767, "mean_absolute_difference_as_percent_of_the_mean_size": 3.9, "mean_absolute_difference_in_changes_between_members_as_percent_of_their_mean_size": 8.5}, "ωB97M-V against r²SCAN+rVV10": {"on_each_member's_sign": {"agree": 3, "disagree": 0}, "on_each_pair's_order": {"agree": 3, "disagree": 0}, "mean_difference": -0.02, "mean_absolute_difference_as_percent_of_the_mean_size": 2.1, "mean_absolute_difference_in_changes_between_members_as_percent_of_their_mean_size": 25.5}}}]}